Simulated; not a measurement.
{"formula": "Y3GeO2", "space_group": "Immm", "property": "orbital make-up of the electronic states", "method": {"name": "r²SCAN, with Löwdin's projections of the states", "program": "our DFT code", "known_error": "In our tests on 61 crystals, our DFT code and VASP agreed within 0.05 eV on a centre and 1 point on a share nine times in ten, but another choice of orbitals often changes a share by 10 to 60% of itself, and typically moves a centre by 0.1 eV, or by 0.3 for an early metal's d and 0.7 for a metal's p."}, "notes": ["Our DFT code projects the states on free atoms' orbitals, made orthogonal by Löwdin's method, and our own script averages over energy, so counts and shares are approximate.", "A shell's centre is the mean energy of the middle 80% of its filled states, over all its element's atoms, and its marks are the means around their 10% and 90% points. Its count includes its share of the bonds, so a formally empty shell has one too.", "What a shell has below the lowest energy that is counted, as in the 2s bands of N, O and F, is left out, so its count can be short.", "Energies are from the Fermi level, and states are counted down to −12 eV, or −17 for Ge 4s. A shell may have gaps between its marks, so its centre is a mean and needn't be a level. Weight in a distant band can pull a mark far out, and the centre too.", "Densities of states are of both spins, and are converged to about 5%, except beside narrow peaks and in dips. Those at the Fermi level are averaged over about 0.1 eV, so beside a steep edge they take in its tail.", "The rest of the states lies in shells that aren't named, such as most elements' outer s, or in no orbital, as between the atoms. Most metals' empty p shells aren't projected on, so their neighbours' counts and shares take in part of that weight.", "The d shell of Y is wide enough to take in part of the neighbours' states, so its weight in the filled states and at the Fermi level can be too high."], "structure": {"cell": {"a": 3.572, "b": 5.431, "c": 10.937}, "sites": [["Y", "2a", 0, 0, 0], ["Y", "4i", 0, 0, 0.3085], ["Ge", "2d", 0.5, 0, 0.5], ["O", "4j", 0.5, 0, 0.1633]], "relaxed_in": "r²SCAN", "starting_structure": "a guess, made by putting other elements into a structure that a learned potential had relaxed, and scaling its cell"}, "values": {"filled_shells": {"Y 4d": {"electrons_per_atom": 1.8, "centre_eV": -3.61, "lower_mark_eV": -7.2, "upper_mark_eV": -0.6}, "Ge 4s": {"electrons_per_atom": 1.3, "centre_eV": -9.03, "lower_mark_eV": -9.6, "upper_mark_eV": -7.2}, "Ge 4p": {"electrons_per_atom": 3.1, "centre_eV": -2.55, "lower_mark_eV": -4.0, "upper_mark_eV": -1.3}, "O 2p": {"electrons_per_atom": 4.9, "centre_eV": -5.8, "lower_mark_eV": -6.4, "upper_mark_eV": -5.1}}, "states_at_the_fermi_level_per_eV_per_atom": 0.37, "mean_states_per_eV_per_atom_in_ranges_from_the_fermi_level": {"−1.5 to 0 eV": 0.18, "−0.3 to 0 eV": 0.27, "0 to 0.3 eV": 0.44, "0 to 1.5 eV": 0.48}, "shares_at_the_fermi_level_percent": {"Y 4d": 72, "Ge 4p": 16, "O 2p": 5, "the rest": 6}, "states_at_the_fermi_level_per_eV_per_atom_of_its_element": {"Y 4d": 0.53, "Ge 4s": 0.005, "Ge 4p": 0.36, "O 2p": 0.057}}, "ground_state": {"method": "r²SCAN", "program": "our DFT code", "energy_above_hull_meV_per_atom": 353, "magnetic_order": "none"}, "notes_on_the_results": {"notes": ["Within 1.5 eV of the Fermi level the density of states, per eV and atom and averaged over about 0.1 eV, is highest (0.58) at the upper end of that range. Within 1.5 eV of the Fermi level it is lowest (0.15) at −1.20 eV."]}, "run_times": {"this_property": ["Our DFT code, r²SCAN single point with density of states (6 atoms, 11×11×11 k-mesh, 19×19×19 k-mesh for the density of states): 23 s on 16 vCPUs (AMD EPYC)."]}}